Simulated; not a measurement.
{"series": "Local modes of Si_Hf–Zr_Hf(-1) across hosts", "what_changes": "the host", "about": "These values are gathered from the members' own records, and the series may have further members that aren't given here. A pair of members is compared in the methods that have both. The methods disagree on it if two put it in opposite orders, each by more than any stated margin, and it's otherwise too close to tell if one is within that margin. Signs are counted likewise. A percentage is null where the mean size is within the margin. Agreement between methods doesn't show that they're right.", "quantities": [{"quantity": "the harmonic wavenumber of the highest local vibrational mode of the defect's light atoms and their neighbours, in cm⁻¹", "methods_and_checks": ["Plane-wave PAW DFT in VASP, by finite displacements, in cells of 64 to 224 sites. Each method relaxes the defect itself, on one fixed lattice. A mode counts as local only outside the host's phonon bands, so a defect with none may still vibrate faster than one whose mode lies in a gap between them. Another method's value is for the mode that is highest in r²SCAN, though it may not be that method's own highest. It's r²SCAN's value times their ratio, which may be from a smaller cell or fewer k-points. A small v is a vacancy. For modes of heavier atoms, r²SCAN passed a check against 45 measured lines in semiconductors, with none in an oxide. It found no mode for one. Its harmonic values of the rest were 2.0% off on average and 9% at worst, and its changes between defects in one host were 8% off, with the right sign in 269 of the 270 that were over 3%. HSE06 was about 2% off, and PBEsol and RPBE 3 to 4% too low."], "members": [{"member": "monoclinic HfO₂", "note": "In r²SCAN it lies 7% above the host's phonon bands. The light atom with the largest share is Si (15%), which is nearest to O at 1.67 Å and O at 1.67 Å.", "r²SCAN": 876.0, "HSE06": 882.0, "PBEsol": 826.0, "RPBE": 838.0}, {"member": "polar orthorhombic HfO₂", "note": "In r²SCAN it lies 6% above the host's phonon bands, but so near them that the longest longitudinal optical waves, which the cell lacks, may reach it. The light atom with the largest share is Si (19%), which is nearest to O at 1.67 Å and O at 1.69 Å.", "r²SCAN": 830.0, "HSE06": 840.0, "PBEsol": 774.0, "RPBE": 781.0}], "agreement": {"margin": 10.0, "all methods": {"on_each_member's_sign": {"agree": 2, "disagree": 0}, "on_each_pair's_order": {"agree": 1, "disagree": 0}}, "HSE06 against r²SCAN": {"on_each_member's_sign": {"agree": 2, "disagree": 0}, "on_each_pair's_order": {"agree": 1, "disagree": 0}, "mean_difference": 8.0, "mean_absolute_difference_as_percent_of_the_mean_size": 0.9, "mean_absolute_difference_in_changes_between_members_as_percent_of_their_mean_size": 8.7}, "PBEsol against r²SCAN": {"on_each_member's_sign": {"agree": 2, "disagree": 0}, "on_each_pair's_order": {"agree": 1, "disagree": 0}, "mean_difference": -53.0, "mean_absolute_difference_as_percent_of_the_mean_size": 6.2, "mean_absolute_difference_in_changes_between_members_as_percent_of_their_mean_size": 13.0}, "RPBE against r²SCAN": {"on_each_member's_sign": {"agree": 2, "disagree": 0}, "on_each_pair's_order": {"agree": 1, "disagree": 0}, "mean_difference": -43.5, "mean_absolute_difference_as_percent_of_the_mean_size": 5.1, "mean_absolute_difference_in_changes_between_members_as_percent_of_their_mean_size": 23.9}}}]}